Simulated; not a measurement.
{"material": "WSi2", "structure_type": "C11b", "space_group": "I4/mmm (139)", "method": "Plane-wave PAW DFT, on a perfect, fully ordered crystal. r²SCAN, PBEsol and RPBE each relaxed it at 0 K within its space group, and searched its primitive cell for a lower electronic or magnetic state. Each keeps its own lattice. The main method is r²SCAN, whose lattice and moments any further method takes, with no such search. Spin–orbit coupling is left out unless it's named. The values are thermal means at 295 K over the interpolated bands' Fermi surface, of both spins. ρλ is the resistivity times the mean free path if every state has the same path, and at equal specularity and reflection a lower one usually means that walls and grain boundaries cost less. Its mean is that of the mean conductivity. The ballistic conductance is per area of the named plane. Sheets are counted in the double-zone scheme where the space group sticks bands together. These values have no lab check of their own.", "conventional_cell_by_method": {"r²SCAN": {"a_A": 3.2116, "c_A": 7.8037}, "PBEsol": {"a_A": 3.2026, "c_A": 7.8158}, "RPBE": {"a_A": 3.2433, "c_A": 7.8982}}, "primitive_cell_in_r²SCAN": {"vectors_A": [[-1.6058, 1.6058, 3.9019], [1.6058, -1.6058, 3.9019], [1.6058, 1.6058, -3.9019]], "fractional_sites": [["W", 0.0, 0.0, 0.0], ["Si", 0.3348, 0.3348, 0.0], ["Si", 0.6652, 0.6652, 0.0]]}, "by_method": {"r²SCAN": {"rho_lambda_1e-16_ohm_m2": {"along a": 55.2, "along c": 45.2, "mean": 51.4}, "ballistic_conductance_1e15_S_m2": {"(001)": 0.135, "(100)": 0.129, "(110)": 0.132, "(101)": 0.146, "(111)": 0.14, "mean over all planes": 0.146}, "area_of_both_spins_per_A2": 5.94, "mean_speed_1e5_m_s": 7.82, "states_per_eV_and_atom": 0.064}, "PBEsol": {"rho_lambda_1e-16_ohm_m2": {"along a": 51.6, "along c": 39.0, "mean": 46.5}, "ballistic_conductance_1e15_S_m2": {"(001)": 0.155, "(100)": 0.139, "(110)": 0.141, "(101)": 0.16, "(111)": 0.152, "mean over all planes": 0.161}, "area_of_both_spins_per_A2": 6.57, "mean_speed_1e5_m_s": 7.43, "states_per_eV_and_atom": 0.0747}, "RPBE": {"rho_lambda_1e-16_ohm_m2": {"along a": 53.7, "along c": 41.8, "mean": 49.0}, "ballistic_conductance_1e15_S_m2": {"(001)": 0.145, "(100)": 0.133, "(110)": 0.135, "(101)": 0.152, "(111)": 0.145, "mean over all planes": 0.153}, "area_of_both_spins_per_A2": 6.24, "mean_speed_1e5_m_s": 7.23, "states_per_eV_and_atom": 0.0757}, "r²SCAN with spin–orbit coupling": {"rho_lambda_1e-16_ohm_m2": {"along a": 57.6, "along c": 45.6, "mean": 52.9}, "ballistic_conductance_1e15_S_m2": {"(001)": 0.133, "(100)": 0.125, "(110)": 0.127, "(101)": 0.141, "(111)": 0.135, "mean over all planes": 0.142}, "area_of_both_spins_per_A2": 5.77, "mean_speed_1e5_m_s": 7.62, "states_per_eV_and_atom": 0.0638}, "LAK": {"rho_lambda_1e-16_ohm_m2": {"along a": 56.5, "along c": 48.9, "mean": 53.7}, "ballistic_conductance_1e15_S_m2": {"(001)": 0.126, "(100)": 0.126, "(110)": 0.129, "(101)": 0.14, "(111)": 0.135, "mean over all planes": 0.14}, "area_of_both_spins_per_A2": 5.69, "mean_speed_1e5_m_s": 8.03, "states_per_eV_and_atom": 0.0595}, "TASK": {"rho_lambda_1e-16_ohm_m2": {"along a": 57.2, "along c": 49.4, "mean": 54.4}, "ballistic_conductance_1e15_S_m2": {"(001)": 0.125, "(100)": 0.124, "(110)": 0.127, "(101)": 0.138, "(111)": 0.133, "mean over all planes": 0.138}, "area_of_both_spins_per_A2": 5.62, "mean_speed_1e5_m_s": 8.35, "states_per_eV_and_atom": 0.0565}, "HSE06": {"rho_lambda_1e-16_ohm_m2": {"along a": 58.8, "along c": 52.0, "mean": 56.3}, "ballistic_conductance_1e15_S_m2": {"(001)": 0.119, "(100)": 0.12, "(110)": 0.124, "(101)": 0.134, "(111)": 0.129, "mean over all planes": 0.133}, "area_of_both_spins_per_A2": 5.43, "mean_speed_1e5_m_s": 8.7, "states_per_eV_and_atom": 0.0524}}, "mean_rho_lambda": {"range_across_methods_as_percent_of_their_mean": 19.0, "over_copper's_in_the_same_functional": {"r²SCAN": 7.83, "PBEsol": 7.14, "RPBE": 7.08, "r²SCAN with spin–orbit coupling": 8.04, "LAK": 8.14, "TASK": 8.27, "HSE06": 8.56}}, "sheets_in_r²SCAN_at_0_K_with_at_least_1_percent_of_the_area": [{"copies": 1, "form": "closed, around electrons", "percent_of_the_area": 50.0, "mean_speed_1e5_m_s": 7.49}, {"copies": 1, "form": "closed, around holes", "percent_of_the_area": 50.0, "mean_speed_1e5_m_s": 8.13}], "percent_of_the_projected_states_within_0.1_eV_of_the_Fermi_level_in_r²SCAN": {"W p": 1, "W d": 66, "Si s": 1, "Si p": 31, "Si d": 2}, "run_times": ["r²SCAN relaxation of the crystal, with a search for lower electronic states, in the DFT code (3 atoms): 173 s on 16 vCPUs (AMD EPYC).", "PBEsol relaxation of the crystal, with a search for lower electronic states, in the DFT code (3 atoms): 68 s on 32 vCPUs (AMD EPYC).", "RPBE relaxation of the crystal, with a search for lower electronic states, in the DFT code (3 atoms): 67 s on 32 vCPUs (AMD EPYC).", "r²SCAN Fermi surface, in the DFT code (3 atoms): 11 s on 16 vCPUs (AMD EPYC).", "PBEsol Fermi surface, in the DFT code (3 atoms): 7 s on 16 vCPUs (AMD EPYC).", "RPBE Fermi surface, in the DFT code (3 atoms): 6 s on 16 vCPUs (AMD EPYC).", "r²SCAN with spin–orbit coupling Fermi surface, in the DFT code (3 atoms): 16 s on 16 vCPUs (AMD EPYC).", "LAK Fermi surface, in the DFT code (3 atoms): 13 s on 16 vCPUs (AMD EPYC).", "TASK Fermi surface, in the DFT code (3 atoms): 9 s on 16 vCPUs (AMD EPYC).", "HSE06 Fermi surface, in the DFT code (3 atoms): 15 s on 16 vCPUs (AMD EPYC)."]}